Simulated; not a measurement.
{"material": "amorphous Ge₂₁Sb₁₅S₆₄", "family": "chalcogenide glasses", "design": {"Ge": 21, "As": 0, "Sb": 15, "Si": 0, "Ga": 0, "chalcogens": {"S": 100}}, "nominal_atomic_percent": {"Ge": 21, "Sb": 15, "S": 64.0}, "method": "One small cell of this glass, which a learned potential quenched from the melt. r²SCAN-D3 in the DFT code relaxed the atoms without spin, in a cell whose volume the potential had set, and HSE06 was run on the result. A gap lies between a cell's highest filled and lowest empty levels at Γ. The gap without tail states leaves about four orbitals per hundred atoms out of each band. The formation energy is from the elements' crystals, with no correction. The quench is many orders of magnitude faster than any real melt's, and the glass has no hydrogen or pores, so a deposited film may be denser or lighter. This composition may crystallise or unmix when it is really melted. In tests r²SCAN-D3 lowered the potential's resting cells by 20 to 75 meV/atom, so the potential's structures are approximate.", "check_against_measurements": "None of these values has been checked against measurements.", "atoms_in_the_cell": {"Ge": 17, "S": 52, "Sb": 12}, "shows_crystalline_order": false, "formation_energy_ev_per_atom": -0.266, "r2scan_gap_ev": 1.789, "r2scan_gap_without_tail_states_ev": 2.343, "hse06_gap_ev": 2.339, "hse06_gap_without_tail_states_ev": 2.972, "relaxation": {"converged": true, "steps": 26, "energy_change_ev": -2.661, "largest_force_left_ev_per_angstrom": 0.044}, "structure_from_the_learned_potential": {"cubic_cell_side_angstrom": 13.358, "positions_angstrom": {"Ge": [[9.118, 8.28, 8.778], [11.714, 2.11, 7.052], [2.195, 7.99, 5.496], [1.853, 11.673, 12.762], [5.487, 10.4, 1.591], [9.611, 8.379, 3.113], [10.898, 1.892, 3.677], [6.067, 6.776, 9.267], [1.599, 11.263, 6.086], [4.557, 9.33, 7.723], [13.341, 4.202, 10.935], [5.009, 4.539, 10.868], [1.382, 10.511, 10.016], [12.591, 9.257, 7.585], [4.554, 2.835, 3.397], [10.967, 1.913, 0.76], [7.36, 11.415, 8.623]], "S": [[4.979, 8.662, 9.795], [7.279, 5.733, 3.231], [12.21, 0.679, 8.701], [9.106, 12.399, 7.67], [2.263, 9.94, 4.432], [9.541, 2.467, 7.475], [5.469, 0.943, 4.156], [3.534, 5.233, 12.361], [12.83, 3.96, 6.907], [4.794, 4.534, 4.836], [6.073, 10.224, 12.821], [1.04, 12.621, 10.841], [3.647, 11.649, 2.012], [8.277, 9.935, 10.039], [9.108, 2.978, 0.099], [12.083, 0.855, 5.218], [4.123, 1.882, 7.669], [6.291, 10.47, 6.883], [10.78, 6.652, 3.903], [7.564, 7.082, 7.666], [2.077, 13.343, 5.514], [0.753, 7.673, 7.176], [5.45, 3.093, 1.352], [2.32, 2.844, 3.287], [7.02, 0.271, 12.952], [12.681, 9.678, 9.788], [9.274, 3.257, 4.309], [10.323, 0.27, 2.178], [10.498, 8.678, 7.041], [3.489, 12.847, 0.344], [12.173, 3.089, 2.273], [2.731, 10.802, 8.092], [4.262, 7.625, 6.318], [11.213, 3.746, 10.424], [8.787, 8.152, 1.039], [5.176, 8.459, 2.603], [12.252, 1.25, 12.449], [0.296, 4.387, 13.121], [12.771, 11.119, 6.381], [1.606, 2.783, 10.381], [8.083, 8.958, 4.616], [5.929, 12.665, 9.779], [2.474, 9.743, 11.817], [0.184, 6.117, 9.851], [4.548, 5.195, 8.774], [6.864, 5.795, 11.113], [5.3, 2.362, 11.155], [0.058, 11.551, 0.715], [10.099, 7.11, 10.344], [7.276, 11.597, 2.424], [10.803, 10.255, 3.015], [1.821, 6.456, 3.928]], "Sb": [[12.016, 12.179, 12.175], [9.523, 5.027, 2.546], [4.435, 13.314, 6.2], [9.054, 11.183, 4.44], [9.833, 0.802, 9.277], [6.21, 1.644, 8.965], [7.491, 1.638, 1.552], [2.366, 3.088, 12.723], [8.115, 11.495, 0.038], [2.359, 4.417, 5.218], [6.601, 6.959, 1.239], [11.396, 5.557, 8.758]]}}, "structure_relaxed_by_dft": {"cubic_cell_side_angstrom": 13.358, "positions_angstrom": {"Ge": [[9.203, 8.436, 8.849], [11.574, 2.143, 6.945], [1.94, 8.021, 5.496], [1.818, 11.511, 13.303], [5.633, 10.148, 1.719], [9.972, 8.265, 3.235], [10.979, 1.727, 3.52], [6.128, 6.793, 9.109], [1.61, 11.309, 5.958], [4.533, 9.412, 7.521], [13.182, 4.186, 10.909], [4.935, 4.6, 10.678], [1.638, 9.937, 10.542], [12.658, 9.512, 7.918], [4.659, 3.041, 3.341], [10.805, 1.769, 0.584], [7.238, 11.536, 8.517]], "S": [[4.864, 8.621, 9.576], [7.747, 5.622, 2.995], [11.776, 0.683, 8.653], [8.485, 12.963, 7.412], [1.672, 9.849, 4.293], [9.45, 2.831, 7.338], [5.569, 1.149, 4.098], [3.369, 5.297, 12.045], [12.926, 3.763, 6.849], [5.024, 4.758, 4.684], [6.246, 10.08, 12.959], [1.116, 12.339, 11.285], [3.858, 11.417, 2.252], [8.33, 10.207, 9.957], [9.03, 3.05, 0.149], [11.655, 0.595, 5.233], [3.832, 1.676, 7.572], [6.395, 10.415, 6.765], [11.221, 6.612, 3.909], [7.712, 7.205, 7.636], [2.028, 13.3, 5.092], [0.806, 7.902, 7.419], [5.47, 3.196, 1.247], [2.436, 2.99, 3.393], [6.96, 0.228, 13.002], [12.662, 9.598, 10.102], [9.503, 3.264, 4.042], [10.181, 0.145, 2.001], [10.584, 9.016, 7.152], [3.658, 12.598, 0.582], [12.326, 2.666, 1.997], [2.97, 11.008, 7.742], [4.136, 7.841, 6.022], [11.036, 3.849, 10.435], [9.27, 8.232, 1.098], [5.47, 8.185, 2.612], [11.674, 1.089, 12.056], [0.194, 4.436, 13.085], [12.96, 11.446, 6.861], [1.32, 2.624, 10.399], [8.267, 8.619, 4.62], [5.723, 12.612, 9.74], [1.85, 9.38, 12.908], [0.168, 6.027, 9.778], [4.769, 5.118, 8.488], [6.776, 5.852, 11.022], [5.084, 2.404, 11.001], [0.112, 12.183, 1.214], [10.073, 7.19, 10.372], [7.339, 11.521, 2.542], [11.016, 10.242, 3.399], [1.642, 6.371, 4.09]], "Sb": [[12.246, 12.07, 12.449], [10.062, 5.009, 2.35], [4.363, 13.316, 5.896], [9.017, 10.894, 4.596], [9.467, 1.199, 9.142], [5.935, 1.576, 8.834], [7.432, 1.695, 1.579], [2.247, 3.145, 12.608], [8.17, 11.552, 0.178], [2.644, 4.48, 5.366], [7.105, 7.004, 1.115], [11.35, 5.585, 8.698]]}}, "run_times": ["a learned potential's quench at 0.5 K/ps in LAMMPS, 4 melts to a run, 4 runs (400 atoms): 5,657 to 7,859 s each on 4 vCPUs (AMD EPYC).", "a learned potential's quench of 6 small cells in LAMMPS (80 atoms): 270 s on 4 vCPUs (AMD EPYC).", "r²SCAN-D3 relaxation, 6 runs (80 to 81 atoms): 105 to 538 s each on 16 vCPUs (Intel Xeon).", "r²SCAN-D3 single point, 6 runs (80 to 81 atoms): 6 to 13 s each on 16 vCPUs (AMD EPYC, Intel Xeon).", "HSE06 single point, 6 runs (80 to 81 atoms): 17 to 56 s each on 16 vCPUs (AMD EPYC, Intel Xeon)."]}